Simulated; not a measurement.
{"material": "Pnma TiSi(001) on I4₁/amd YVO₄(100)", "family": "metals on semiconductors and insulators", "design": {"substrate": "YVO4", "film": "TiSi", "fit": 1}, "method": "One abrupt interface between two stoichiometric slabs in vacuum, at 0 K, with the film strained to the substrate. Indices are on the axes of each space group's standard setting. Each crystal was relaxed beforehand in r²SCAN+rVV10 in VASP. The learned potential PET-MAD ranked its faces and endings, and with D3 chose the arrangement, and but for magnetic metals and some other magnets set the film's thinning and inner displacements and each slab's far face, which DFT holds as they are. r²SCAN+rVV10 in our DFT code (PAW, 480 eV, dipole correction) relaxed up to 6 Å on each side of the interface, and the same atoms of each slab alone, for up to three pairs of endings. The values are those of the pair with the highest work of separation less the cost of its two cuts, which is the potential's less what the bare slabs gain in DFT. Band edges are those of the unstrained bulk crystals in HSE06, plus any spin–orbit shift from r²SCAN in VASP, lined up by the atoms' potentials in each slab's middle, and followed to the interface along any field there.", "check_against_measurements": {"summary": "The barriers were compared with published measurements on 249 pairs, whatever face was measured and with a pair's two barriers related by its measured gap, and were 0.45 eV off for electrons and 0.53 for holes (root mean square), with the largest misses on wide gaps. Their differences between two substrates under one metal beat predicting none, though for electrons only narrowly without the gaps of over 5 eV, but those between two metals on one substrate didn't: they were 0.44 eV off against 0.38, though 70% of those measured at 0.2 eV or more had the right sign. The works were compared with those of 62 pairs, mostly from liquid drops on ceramics or glass and then raised by 28% (the median by which the solid metals' calculated surface energies exceed their liquids' measured surface tensions), and were 0.76 J/m² too high on average, most of all on nitrides, SiC and diamond, and their differences were worse than predicting none (1.04 against 0.54 J/m²). The dipole is unchecked. Where two metals' barriers were calculated to differ by 0.65 eV or more, the measured difference was typically a third of that, so a ranking of metals is the calculation's, and may not hold in real contacts. The 25 electron barriers that were calculated at 0.6 eV or less, with 1.5 eV or more for holes, were 0.5 eV too low on average. About a fifth of the library was added after this comparison: most of its magnets, ordered alloys and semimetals, every crystal of over 24 atoms, and those with Pr, Nd or a noble gas. Eleven electron barriers with those metals, seven of them Cr's, were then 0.77 eV off, or 0.43 without Cr on BN, which was 2.2 eV too low. Three more were stopped unfinished.", "properties": {"electron barrier": {"bar": "missed, with an error in a change of substrate of 0.63 eV, against a bar of 0.40 and 1.31 for predicting no change", "least_change_taken_as_resolved": "0.65 eV"}, "hole barrier": {"bar": "missed, with an error in a change of substrate of 0.80 eV, against a bar of 0.40 and 1.71 for predicting no change", "least_change_taken_as_resolved": "0.8 eV"}}, "failed": {"a barrier's change between two metals on one substrate": "an error of 0.44 eV, against a bar of 0.40 and 0.38 for predicting no change", "work of separation": "an error in a change of 1.04 J/m², against a bar of 0.45 and 0.54 for predicting no change"}}, "known_limit": "Against measurements of liquid metals on crystals with a gap, this method's works of separation did worse than predicting no change. They are those of ideal, clean faces, and can be many times the measured ones, above all on diamond, SiC and nitrides. Our DFT code often warns that a k-mesh, which is shifted off Γ, lacks the crystal's symmetry. For 107 bulk crystals with that warning, the HSE06 gaps were within 0.1 eV of VASP's. Its effect on the slabs is untested.", "warnings": ["Nothing tests how far the two crystals would react in time, or whether this interface could be grown. Other faces, endings or oxygen contents can give very different values."], "caution": "Some of these results are doubtful; see the notes after them.", "substrate": {"formula": "YVO4", "space_group": "I4_1/amd", "lattice_lengths_A": [7.104, 7.104, 6.284], "face": "(100)", "cells_in_the_ending": 1, "outer_planes_before_relaxing": "O₂, Y₂V₂O₄ at 1.3 Å, O₂ at 2.6 Å", "on_the_relaxed_bare_face": "each element's outermost atom lies at a depth of 0.0 Å for O, 1.2 Å for V and 1.3 Å for Y", "hse06_gap_eV": 4.45, "r2scan_rvv10_gap_without_spin_orbit_coupling_eV": 3.3, "spin_orbit_coupling_included": true, "bare_ionisation_energy_eV": 8.65, "bare_electron_affinity_eV": 4.2}, "film": {"formula": "TiSi", "space_group": "Pnma", "lattice_lengths_A": [6.5, 3.627, 4.988], "face": "(001)", "cells_in_the_ending": 1, "outer_planes_before_relaxing": "TiSi, TiSi at 1.2 Å, TiSi at 2.5 Å", "on_the_relaxed_bare_face": "each element's outermost atom lies at a depth of 0.0 Å for Si and 0.1 Å for Ti", "note": "The lattice lengths are the unstrained crystal's, and the bare levels the strained film's.", "bare_work_function_eV": 4.02}, "fit": "2 cells of TiSi(001) on 1 of YVO₄(100), with [100] along [001], in 44.6 Å² and 112 atoms; the film is strained by −2.1% and −3.3% in the plane and +1.3% along its normal", "values": {"electron_barrier_eV": 0.34, "hole_barrier_eV": 4.11, "work_of_separation_J_per_m2": 1.48, "shortest_distance_across_A": 1.92, "interface_dipole_eV": -0.52}, "standard_errors": {"electron_barrier_eV": 0.2, "hole_barrier_eV": 0.2, "interface_dipole_eV": 0.2}, "definitions": {"electron_barrier_eV": "The substrate's conduction edge less the Fermi level.", "hole_barrier_eV": "The Fermi level less the substrate's valence edge.", "work_of_separation_J_per_m2": "The energy to part the interface into two relaxed slabs, with the film still strained.", "shortest_distance_across_A": "The shortest distance between an atom of the substrate and one of the film.", "interface_dipole_eV": "How far joining raises the film's levels against the substrate's, from where a common vacuum level puts them.", "standard_errors": "Rough allowances for tied endings, a field in a slab, charge in r²SCAN's bands or a semimetal's gap on the k-mesh. They aren't statistical, and leave out the method's own error."}, "search": ["the learned potential PET-MAD, with D3's dispersion, relaxed 32 placings, and has a work of separation of 1.68 J/m² for this one", "YVO₄ ends, before relaxing and in one cell of its face, in O₂, Y₂V₂O₄ at 1.3 Å, O₂ at 2.6 Å", "TiSi ends, before relaxing and in one cell of its face, in TiSi, TiSi at 1.2 Å, TiSi at 2.5 Å"], "other_endings": [], "bonding": "shortest distance across 1.92 Å (Ti–O, the film's atom first); contacts within 1.17 times their covalent radii and 0.7 Å of both atoms' shortest: Ti–O 4.5 per nm² at 1.92–1.96 Å", "structure": {"cell_A": [[6.284, 0.0, 0.0], [0.0, 7.104, 0.0], [0.0, 0.0, 48.0]], "symbols": "O O Y Y V V O O O O O O O O Y Y V V O O O O O O O O Y Y V V O O O O O O O O Y Y V V O O O O O O O O Y Y V V O O O O O O O O Y Y V V O O O O O O Ti Si Si Ti Ti Si Si Ti Ti Si Si Ti Ti Si Si Ti Ti Si Si Ti Ti Si Si Ti Ti Si Si Ti Ti Si Si Ti Ti Si Si Ti Ti Si Si Ti", "substrate_atoms": 72, "positions_from_the_learned_potential_A": [[5.12, 3.55, 7.35], [5.88, 0.0, 7.35], [1.53, 7.1, 8.68], [3.18, 3.55, 8.68], [6.28, 3.55, 8.54], [4.73, 7.1, 8.54], [1.14, 2.25, 8.48], [3.58, 1.3, 8.48], [1.14, 4.85, 8.48], [3.58, 5.8, 8.48], [5.78, 7.1, 9.92], [5.22, 3.55, 9.91], [2.04, 7.1, 10.85], [2.68, 3.55, 10.85], [4.73, 3.55, 12.14], [6.27, 7.1, 12.14], [3.14, 7.1, 12.16], [1.58, 3.55, 12.16], [4.23, 5.8, 12.17], [0.48, 4.86, 12.17], [4.23, 1.31, 12.17], [0.49, 2.24, 12.17], [2.67, 3.55, 13.47], [2.05, 0.0, 13.47], [5.19, 3.55, 14.39], [5.81, 0.0, 14.39], [1.57, 0.0, 15.71], [3.14, 3.55, 15.71], [0.0, 3.55, 15.71], [4.71, 0.0, 15.71], [1.09, 2.24, 15.71], [3.62, 1.31, 15.71], [1.09, 4.87, 15.71], [3.62, 5.79, 15.71], [5.81, 0.0, 17.02], [5.19, 3.55, 17.02], [2.05, 0.0, 17.95], [2.67, 3.55, 17.95], [4.71, 3.55, 19.26], [0.0, 0.0, 19.26], [3.14, 0.0, 19.26], [1.57, 3.55, 19.26], [4.24, 5.79, 19.26], [0.48, 4.87, 19.26], [4.24, 1.31, 19.26], [0.48, 2.24, 19.26], [2.67, 3.55, 20.57], [2.05, 0.0, 20.57], [5.19, 3.55, 21.5], [5.81, 0.0, 21.5], [1.57, 0.0, 22.75], [3.14, 3.55, 22.74], [6.27, 3.55, 22.81], [4.71, 0.0, 22.8], [1.08, 2.25, 22.84], [3.62, 1.31, 22.82], [1.08, 4.86, 22.84], [3.63, 5.8, 22.82], [5.81, 0.0, 24.14], [5.17, 3.56, 24.13], [2.08, 7.1, 25.05], [2.72, 3.56, 25.05], [4.71, 3.56, 26.31], [6.28, 0.01, 26.31], [3.15, 0.01, 26.35], [1.54, 3.56, 26.27], [4.25, 5.8, 26.43], [0.45, 4.87, 26.24], [4.25, 1.32, 26.41], [0.45, 2.25, 26.23], [2.56, 3.56, 27.68], [1.99, 0.02, 27.63], [4.65, 3.57, 40.55], [2.96, 5.35, 40.65], [6.22, 5.35, 39.69], [1.7, 3.57, 39.42], [3.85, 5.34, 38.17], [5.63, 3.57, 38.12], [2.48, 3.57, 37.01], [0.71, 5.34, 36.95], [4.83, 3.57, 35.67], [3.05, 5.34, 35.59], [6.2, 5.34, 34.51], [1.68, 3.57, 34.43], [3.85, 5.34, 33.15], [5.62, 3.57, 33.09], [2.49, 3.57, 31.98], [0.71, 5.34, 31.94], [4.86, 3.57, 30.67], [3.08, 5.35, 30.51], [6.12, 5.31, 29.44], [1.65, 3.56, 29.44], [4.65, 0.02, 40.55], [2.96, 1.79, 40.65], [6.22, 1.79, 39.69], [1.7, 0.02, 39.42], [3.85, 1.79, 38.17], [5.63, 0.02, 38.12], [2.48, 0.02, 37.01], [0.71, 1.79, 36.95], [4.83, 0.02, 35.67], [3.05, 1.79, 35.59], [6.2, 1.79, 34.51], [1.68, 0.01, 34.44], [3.85, 1.79, 33.15], [5.62, 0.02, 33.09], [2.49, 0.02, 32.0], [0.71, 1.79, 31.94], [4.87, 0.01, 30.67], [3.09, 1.78, 30.51], [6.12, 1.82, 29.44], [1.54, 0.02, 29.5]], "relaxed_positions_A": [[5.12, 3.55, 7.35], [5.88, 0.0, 7.35], [1.53, 7.1, 8.68], [3.18, 3.55, 8.68], [6.28, 3.55, 8.54], [4.73, 7.1, 8.54], [1.14, 2.25, 8.48], [3.58, 1.3, 8.48], [1.14, 4.85, 8.48], [3.58, 5.8, 8.48], [5.78, 7.1, 9.92], [5.22, 3.55, 9.91], [2.04, 7.1, 10.85], [2.68, 3.55, 10.85], [4.73, 3.55, 12.14], [6.27, 7.1, 12.14], [3.14, 7.1, 12.16], [1.58, 3.55, 12.16], [4.23, 5.8, 12.17], [0.48, 4.86, 12.17], [4.23, 1.31, 12.17], [0.49, 2.24, 12.17], [2.67, 3.55, 13.47], [2.05, 0.0, 13.47], [5.19, 3.55, 14.39], [5.81, 0.0, 14.39], [1.57, 0.0, 15.71], [3.14, 3.55, 15.71], [0.0, 3.55, 15.71], [4.71, 0.0, 15.71], [1.09, 2.24, 15.71], [3.62, 1.31, 15.71], [1.09, 4.87, 15.71], [3.62, 5.79, 15.71], [5.81, 0.0, 17.02], [5.19, 3.55, 17.02], [2.05, 0.0, 17.95], [2.67, 3.55, 17.95], [4.71, 3.55, 19.26], [0.0, 0.0, 19.26], [3.14, 0.0, 19.26], [1.57, 3.55, 19.26], [4.24, 5.79, 19.26], [0.48, 4.87, 19.26], [4.24, 1.31, 19.26], [0.48, 2.24, 19.26], [2.67, 3.55, 20.57], [2.05, 0.0, 20.57], [5.19, 3.55, 21.5], [5.81, 0.0, 21.5], [1.56, 0.0, 22.8], [3.14, 3.55, 22.79], [6.28, 3.55, 22.81], [4.71, 0.0, 22.8], [1.09, 2.24, 22.82], [3.62, 1.31, 22.8], [1.09, 4.86, 22.82], [3.62, 5.8, 22.8], [5.79, 0.0, 24.13], [5.18, 3.56, 24.12], [2.04, 7.11, 25.04], [2.73, 3.56, 25.04], [4.69, 3.56, 26.32], [6.25, 0.01, 26.33], [3.12, 0.01, 26.35], [1.52, 3.56, 26.25], [4.23, 5.8, 26.42], [0.42, 4.87, 26.25], [4.23, 1.32, 26.41], [0.42, 2.25, 26.25], [2.51, 3.56, 27.69], [1.96, 0.01, 27.63], [4.68, 3.57, 40.64], [3.0, 5.34, 40.75], [6.25, 5.34, 39.78], [1.74, 3.57, 39.52], [3.89, 5.34, 38.26], [5.67, 3.57, 38.21], [2.51, 3.57, 37.11], [0.75, 5.34, 37.05], [4.86, 3.57, 35.77], [3.09, 5.34, 35.69], [6.23, 5.34, 34.61], [1.73, 3.56, 34.5], [3.86, 5.34, 33.22], [5.65, 3.56, 33.18], [2.51, 3.56, 32.02], [0.73, 5.34, 31.99], [4.91, 3.56, 30.77], [3.1, 5.35, 30.52], [6.13, 5.32, 29.47], [1.65, 3.56, 29.45], [4.68, 0.02, 40.64], [3.0, 1.79, 40.75], [6.25, 1.79, 39.78], [1.74, 0.02, 39.52], [3.89, 1.79, 38.26], [5.67, 0.02, 38.21], [2.51, 0.01, 37.11], [0.75, 1.79, 37.05], [4.86, 0.02, 35.77], [3.09, 1.79, 35.69], [6.23, 1.79, 34.61], [1.73, 0.01, 34.51], [3.86, 1.79, 33.22], [5.65, 0.01, 33.18], [2.51, 0.01, 32.04], [0.73, 1.79, 31.99], [4.91, 0.01, 30.76], [3.1, 1.78, 30.52], [6.13, 1.81, 29.47], [1.55, 0.01, 29.51]], "largest_force_eV_per_A": 0.034}, "notes_on_the_results": {"warnings": ["The Fermi level has reached r²SCAN's own conduction band, whose carriers hold it back, so the barriers are less sure. The edges are read just behind the relaxed atoms."]}, "run_times": ["structure search with the learned potential PET-MAD and D3 (112 atoms): 165 s on 16 vCPUs (Intel Xeon).", "r²SCAN+rVV10 potentials and edges of a bulk crystal in our DFT code (12 atoms): 9 s on 16 vCPUs (AMD EPYC).", "HSE06 band edges of a bulk crystal in our DFT code (12 atoms): 21 s on 16 vCPUs (Intel Xeon).", "r²SCAN+rVV10 relaxation of a slab in our DFT code, 3 runs (40 to 112 atoms): 74 to 254 s each on 16 vCPUs (Intel Xeon).", "r²SCAN+rVV10 single point of a slab in our DFT code, 3 runs (40 to 112 atoms): 32 to 217 s each on 16 vCPUs (Intel Xeon)."]}